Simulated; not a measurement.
{"series": "Adsorption of HCOOH on rutile SnO₂(110)", "what_changes": "how the surface is ended", "about": "These values are gathered from the members' own records, and the series may have further members that aren't given here. A pair of members is compared in the methods that have both. The methods disagree on it if two put it in opposite orders, each by more than any stated margin, and it's otherwise too close to tell if one is within that margin. Signs are counted likewise. A percentage is null where the mean size is within the margin. Agreement between methods doesn't show that they're right.", "quantities": [{"quantity": "adsorption energy, in eV", "methods_and_checks": ["Plane-wave PAW DFT, with one adsorbate in a periodic slab's cell. A learned potential proposed the poses, r²SCAN+rVV10 relaxed the best, and the other functionals took its lowest structure, which they relaxed again on metals and left as it was elsewhere, so another form may be lower in them. Each value is for the lowest structure found in which the adsorbate stays whole, counted from the clean slab and the free adsorbate, and is negative for binding. A member that reacted in every start, or in effect in its lowest structure, is missing. Reactions weren't searched for and no barrier was calculated, so a member with no remark on a lower product may be only metastable too. Members can also differ in their cell, as each one's coverage shows, and unlike surfaces in their slab's thickness and in how fully they're ended."], "members": [{"member": "bare rutile SnO₂(110)", "note": "0.8 per nm²; O bonded to the surface's Sn at 2.19 Å; the search also met a lower product of a reaction, at -3.09 eV in r²SCAN+rVV10", "r²SCAN+rVV10": -1.47, "rev-vdW-DF2": -1.2, "RPBE-D3": -0.99, "HSE06-D3": -1.42, "ωB97M-V": -1.53}, {"member": "fluorinated rutile SnO₂(110), with 4.7 terminal F and 4.7 bridging F per nm²", "note": "0.8 per nm²; O bonded to the surface's Sn at 2.25 Å, hydrogen-bonded; its class is unchecked against measurements", "r²SCAN+rVV10": -0.74, "rev-vdW-DF2": -0.54, "RPBE-D3": -0.25, "HSE06-D3": -0.6, "ωB97M-V": -0.68}, {"member": "hydroxylated rutile SnO₂(110), with 4.7 terminal OH and 4.7 bridging OH per nm²", "note": "0.8 per nm²; hydrogen-bonded; its class is unchecked against measurements", "r²SCAN+rVV10": -0.77, "rev-vdW-DF2": -0.64, "RPBE-D3": -0.52, "HSE06-D3": -0.8, "ωB97M-V": -0.71}], "agreement": {"margin": 0.05, "all methods": {"on_each_member's_sign": {"agree": 3, "disagree": 0}, "on_each_pair's_order": {"agree": 2, "disagree": 0, "too_close_to_tell": 1}}, "rev-vdW-DF2 against r²SCAN+rVV10": {"on_each_member's_sign": {"agree": 3, "disagree": 0}, "on_each_pair's_order": {"agree": 2, "disagree": 0, "too_close_to_tell": 1}, "mean_difference": 0.2, "mean_absolute_difference_as_percent_of_the_mean_size": 20.1, "mean_absolute_difference_in_changes_between_members_as_percent_of_their_mean_size": 19.2}, "RPBE-D3 against r²SCAN+rVV10": {"on_each_member's_sign": {"agree": 3, "disagree": 0}, "on_each_pair's_order": {"agree": 2, "disagree": 0, "too_close_to_tell": 1}, "mean_difference": 0.407, "mean_absolute_difference_as_percent_of_the_mean_size": 40.9, "mean_absolute_difference_in_changes_between_members_as_percent_of_their_mean_size": 32.9}, "HSE06-D3 against r²SCAN+rVV10": {"on_each_member's_sign": {"agree": 3, "disagree": 0}, "on_each_pair's_order": {"agree": 2, "disagree": 0, "too_close_to_tell": 1}, "mean_difference": 0.0533, "mean_absolute_difference_as_percent_of_the_mean_size": 7.4, "mean_absolute_difference_in_changes_between_members_as_percent_of_their_mean_size": 23.3}, "ωB97M-V against r²SCAN+rVV10": {"on_each_member's_sign": {"agree": 3, "disagree": 0}, "on_each_pair's_order": {"agree": 2, "disagree": 0, "too_close_to_tell": 1}, "mean_difference": 0.02, "mean_absolute_difference_as_percent_of_the_mean_size": 6.0, "mean_absolute_difference_in_changes_between_members_as_percent_of_their_mean_size": 16.4}}}]}